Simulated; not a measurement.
{"formula": "Sr2Bi2O7", "space_group": "Imma", "property": "surface energy and band edges", "of": {"face": "(1 1 0)", "terminations": ["O, with O at 0.51 Å and O at 1.01 Å beneath it as cut", "2 O, with Sr2Bi2 at 0.59 Å beneath it as cut"]}, "method": {"name": "r²SCAN on a slab", "program": "dft"}, "notes": ["The cut breaks 13.3 Sr–O (2.58 to 2.94 Å) and 5.7 Bi–O (2.09 to 2.14 Å) bonds per nm², for the two new faces together.", "The slab's two sides differ, so its energy and stress are their means, and any pair of numbers is in the order of the terminations.", "The slab is bare and stoichiometric. A learned potential (PET-OMat) chose its cut.", "The values leave out spin–orbit coupling."], "caution": "Some of these results are doubtful; see the notes after them.", "structure": {"cell": {"a": 7.814, "b": 10.811, "c": 7.892}, "sites": [["Sr", "4a", 0, 0, 0], ["Sr", "4c", 0.25, 0.25, 0.25], ["Bi", "4b", 0, 0, 0.5], ["Bi", "4d", 0.25, 0.25, 0.75], ["O", "4e", 0, 0.25, 0.8526], ["O", "8h", 0, 0.0949, 0.2747], ["O", "16j", 0.2115, 0.1185, 0.5599]], "relaxed_in": "r²SCAN", "starting_structure": "a guess, made by putting other elements into another crystal's structure, and relaxing or resizing it with learned potentials", "slab": {"atoms": 66, "thickness_A": 19.0, "surface_cell": {"a": 7.75, "b": 7.75, "gamma": 61.2}}}, "values": {"mean_surface_energy_J_per_m2": null, "ionisation_energy_eV": null, "electron_affinity_eV": null}, "ground_state": {"method": "r²SCAN", "program": "dft", "energy_above_hull_meV_per_atom": 0, "magnetic_order": "none"}, "notes_on_the_results": {"notes": ["As cut, the slab seems to have an electric field inside, from a polar cut or from charge that passes between its sides, and it wasn't relaxed. Another termination of this face needn't have one. Such a field tilts a slab's levels, and makes its energy depend on its thickness. So its figures are unreliable, and none is given as a value.", "The remaining notes are on the crystal's structure and ground state.", "At its size, the gap in r²SCAN is typically 20 to 40% too narrow, by our tests, and can be under half the real one."], "on_the_method": {"known_error": "None applies, since it gives no value."}}, "run_times": {"this_property": ["The learned potential PET-OMat, first guess at the structure, which DFT may not use (22 atoms): 14 s on 4 vCPUs (AMD EPYC).", "The learned potential PET-OMat, screening and relaxations of candidate slabs, 5 runs (at most 128 atoms): from 2.1 min (1 face) to 8.6 min (12 faces) on 16 vCPUs, summing to 19 min.", "r²SCAN single point, 27 runs: from 28 s (44 atoms, 56 k-points) to 13 min (132 atoms, 35 k-points, cell with vacuum) on 16 vCPUs (AMD EPYC), summing to 85 min.", "r²SCAN single point, 4 runs (22 atoms): from 28 s (96 k-points) to 52 s (112 k-points) on 4 vCPUs (AMD EPYC), summing to 2.4 min.", "r²SCAN relaxation in a fixed cell, 3 runs (cell with vacuum): from 79 s (66 atoms, 9 k-points, 8 steps) to 5.9 min (110 atoms, 20 k-points, 6 steps) on 16 vCPUs (AMD EPYC), summing to 9.7 min.", "r²SCAN single point with band energies (110 atoms, 35 k-points, bands at 14 k-points, cell with vacuum): 9.9 min on 16 vCPUs (AMD EPYC).", "r²SCAN single point with band energies, 2 runs (22 atoms, bands at 1 k-point): 16 s (48 k-points) and 18 s (4×4×4 k-mesh) on 4 vCPUs (AMD EPYC).", "HSE06 single point with band energies (22 atoms, 48 k-points, bands at 3 k-points): 45 s on 16 vCPUs (AMD EPYC).", "HSE06 single point (66 atoms, 6 k-points, cell with vacuum): 2.6 h on 16 vCPUs (AMD EPYC).", "Together these used 75 vCPU-hours.", "These runs were for 8 cuts of its faces together."]}}